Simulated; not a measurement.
{"series": "Ions by the loss of X from LaH2X, in the gas", "what_changes": "the ligand X", "about": "These values are gathered from the members' own records, and the series may have further members that aren't given here. A pair of members is compared in the methods that have both. The methods disagree on it if two put it in opposite orders, each by more than any stated margin, and it's otherwise too close to tell if one is within that margin. Signs are counted likewise. A percentage is null where the mean size is within the margin. Agreement between methods doesn't show that they're right.", "quantities": [{"quantity": "the threshold at 0 K of dissociative attachment, with the electron on what is lost, in eV", "methods_and_checks": ["A threshold is the least energy that an electron has to bring for the parts at rest, with no barrier or resonance calculated, and a negative one means that the step gives out energy. Single points in PySCF, in a triple-zeta basis with diffuse functions (quadruple zeta for CCSD(T)), on ωB97X-D3(BJ) structures, with a shared spin–orbit shift and, unless the value is vertical, zero-point energy. A member may never have been made. Each ion has the lowest form that any start reached. Other isomers weren't searched for, and may lie lower. Thresholds of attachment aren't checked against measurements."], "members": [{"member": "e⁻ + LaH3 → LaH2 + H⁻ (X = H)", "ωB97M-V": 2.23, "PBE0-D3(BJ)": 2.2, "r²SCAN-D4": 2.12, "B2GP-PLYP-D3(BJ)": 2.28, "CCSD(T)": 2.18}, {"member": "e⁻ + LaH2(NH2) → LaH2 + NH2⁻ (X = NH2, amido)", "ωB97M-V": 3.6, "PBE0-D3(BJ)": 3.51, "r²SCAN-D4": 3.44, "B2GP-PLYP-D3(BJ)": 3.5, "CCSD(T)": 3.46}, {"member": "e⁻ + LaH2(OH) → LaH2 + OH⁻ (X = OH, hydroxo)", "ωB97M-V": 3.82, "PBE0-D3(BJ)": 3.68, "r²SCAN-D4": 3.65, "B2GP-PLYP-D3(BJ)": 3.68, "CCSD(T)": 3.7}], "agreement": {"margin": 0.05, "all methods": {"on_each_member's_sign": {"agree": 3, "disagree": 0}, "on_each_pair's_order": {"agree": 3, "disagree": 0}}, "PBE0-D3(BJ) against ωB97M-V": {"on_each_member's_sign": {"agree": 3, "disagree": 0}, "on_each_pair's_order": {"agree": 3, "disagree": 0}, "mean_difference": -0.0867, "mean_absolute_difference_as_percent_of_the_mean_size": 2.7, "mean_absolute_difference_in_changes_between_members_as_percent_of_their_mean_size": 6.9}, "r²SCAN-D4 against ωB97M-V": {"on_each_member's_sign": {"agree": 3, "disagree": 0}, "on_each_pair's_order": {"agree": 3, "disagree": 0}, "mean_difference": -0.147, "mean_absolute_difference_as_percent_of_the_mean_size": 4.6, "mean_absolute_difference_in_changes_between_members_as_percent_of_their_mean_size": 3.8}, "B2GP-PLYP-D3(BJ) against ωB97M-V": {"on_each_member's_sign": {"agree": 3, "disagree": 0}, "on_each_pair's_order": {"agree": 3, "disagree": 0}, "mean_difference": -0.0633, "mean_absolute_difference_as_percent_of_the_mean_size": 3.0, "mean_absolute_difference_in_changes_between_members_as_percent_of_their_mean_size": 11.9}, "CCSD(T) against ωB97M-V": {"on_each_member's_sign": {"agree": 3, "disagree": 0}, "on_each_pair's_order": {"agree": 3, "disagree": 0}, "mean_difference": -0.103, "mean_absolute_difference_as_percent_of_the_mean_size": 3.2, "mean_absolute_difference_in_changes_between_members_as_percent_of_their_mean_size": 5.7}}}]}